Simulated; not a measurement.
{"formula": "Sr3AgGa2", "space_group": "Cmmm", "property": "plasma frequency and Fermi velocity", "method": {"name": "r²SCAN", "program": "The DFT code and BoltzTraP2 26.3.1", "known_error": "In our tests on 28 metals, its plasma frequencies missed the measured ones by 13% in the median and were mostly too high, most of all in the magnets Fe and FeSn, at 1.7 and 2.6 times the measured."}, "notes": ["BoltzTraP2 interpolated the bands from 1331 irreducible k-points. The sums over the Fermi surface are at 300 K, without spin–orbit coupling. The plasma frequency is Drude's, unscreened. All electrons are taken to have one mean free path λ, which isn't calculated. Correlations that make electrons heavier are left out."], "structure": {"cell": {"a": 5.458, "b": 16.455, "c": 3.914}, "sites": [["Sr", "2a", 0, 0, 0], ["Sr", "4i", 0, 0.3343, 0], ["Ag", "2c", 0.5, 0, 0.5], ["Ga", "4j", 0, 0.1716, 0.5]], "relaxed_in": "r²SCAN", "starting_structure": "a guess, made by putting other elements into a known structure and scaling its cell"}, "values": {"plasma_frequency_eV": 4.47, "rms_fermi_velocity_1e5_m_per_s": 6.04, "resistivity_times_mean_free_path_1e-16_ohm_m2": 16.1, "lowest_plasma_frequency_eV": 4.18, "highest_plasma_frequency_eV": 4.87, "resistivity_times_mean_free_path_along_best_axis_1e-16_ohm_m2": 14.2, "resistivity_times_mean_free_path_along_worst_axis_1e-16_ohm_m2": 18.4}, "ground_state": {"method": "r²SCAN", "program": "dft", "energy_above_hull_meV_per_atom": 91, "magnetic_order": "none"}, "notes_on_the_results": {"notes": ["The plasma frequency is 4.87 eV along c, 4.33 along a and 4.18 along b, with a root mean square of 4.47. On their own k-mesh, these sums have 0.61 states per eV and atom at the Fermi level.", "The resistivity times λ is 14.2 × 10⁻¹⁶ Ω m² along c, 16.4 along a and 18.4 along b, with a harmonic mean of 16.1."]}, "run_times": {"this_property": ["r²SCAN single point with band energies (6 atoms, 240 k-points, bands at 79 k-points): 20 s on 4 vCPUs (AMD EPYC).", "r²SCAN single point with band energies, 6 runs (6 atoms, 240 k-points): from 6 s (bands at 204 k-points) to 17 s (bands at 1,331 k-points) on 16 vCPUs (AMD EPYC), summing to 63 s.", "BoltzTraP2, band interpolation and Boltzmann transport, 4 runs (6 atoms, 4 bands): from 6 s (79 irreducible k-points) to 11 s (1,331 irreducible k-points) on 4 vCPUs (AMD EPYC), summing to 30 s.", "Together these used 20 vCPU-minutes."]}}